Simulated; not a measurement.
{"series": "Si in place of Mo at the dislocations of Mo", "what_changes": "the dislocation", "about": "These values are gathered from the members' own records, and the series may have further members that aren't given here. A pair of members is compared in the methods that have both. The methods disagree on it if two put it in opposite orders, each by more than any stated margin, and it's otherwise too close to tell if one is within that margin. Signs are counted likewise. A percentage is null where the mean size is within the margin. Agreement between methods doesn't show that they're right.", "quantities": [{"quantity": "the binding energy at the best place found, in eV (positive for attraction)", "methods_and_checks": ["Plane-wave PAW DFT, on periodic arrays of dislocations 1 to 4 nm apart. PBEsol relaxed the structures, or RPBE those of Fe, Co and Ni, and the other methods are single points. This kind of calculation narrowly missed its check against measurements. r²SCAN gave 9 of 13 bindings within a factor of 1.5 (median error 18%), while H in Al, N in Fe, O in Ta and Ag in Al were 36 to 70% too weak. Differences between like cases had 13 of 16 signs right, but a median error of 53%, where 50% was allowed. That covers only the hosts Al, Fe, Ni, Cu, Ag, Ta and W."], "members": [{"member": "1/2⟨111⟩ edge dislocation", "PBEsol": 1.04, "r²SCAN": 1.14, "RPBE": 1.05}, {"member": "1/2⟨111⟩ screw dislocation", "PBEsol": 0.54, "r²SCAN": 0.56, "RPBE": 0.56}, {"member": "1/2⟨111⟩ 71° mixed dislocation", "PBEsol": 1.03, "r²SCAN": 1.11, "RPBE": 1.03}, {"member": "⟨100⟩ edge dislocation", "PBEsol": 1.76, "r²SCAN": 1.88, "RPBE": 1.74}], "agreement": {"margin": 0.03, "all methods": {"on_each_member's_sign": {"agree": 4, "disagree": 0}, "on_each_pair's_order": {"agree": 5, "disagree": 0, "too_close_to_tell": 1}}, "r²SCAN against PBEsol": {"on_each_member's_sign": {"agree": 4, "disagree": 0}, "on_each_pair's_order": {"agree": 5, "disagree": 0, "too_close_to_tell": 1}, "mean_difference": 0.08, "mean_absolute_difference_as_percent_of_the_mean_size": 7.3, "mean_absolute_difference_in_changes_between_members_as_percent_of_their_mean_size": 8.7}, "RPBE against PBEsol": {"on_each_member's_sign": {"agree": 4, "disagree": 0}, "on_each_pair's_order": {"agree": 5, "disagree": 0, "too_close_to_tell": 1}, "mean_difference": 0.0025, "mean_absolute_difference_as_percent_of_the_mean_size": 1.1, "mean_absolute_difference_in_changes_between_members_as_percent_of_their_mean_size": 3.5}}}]}